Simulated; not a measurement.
{"material": "amorphous Si₅₇Sr₂₆Mg₁₇ oxide", "family": "silicate, aluminate and oxynitride glasses", "design": {"Al": 0, "Mg": 17, "Sr": 26, "La": 0, "Y": 0, "Sc": 0, "Ta": 0, "Ti": 0, "nitrogen": 0}, "nominal_atomic_percent": {"Si": 22.18, "Sr": 10.12, "Mg": 6.62, "O": 61.09}, "method": "One small cell of this glass, which a learned potential quenched from the melt. r²SCAN in the DFT code relaxed the atoms without spin, in a cell whose volume the potential had set, and HSE06 was run on the result. A gap lies between a cell's highest filled and lowest empty levels at Γ, so tail and defect states count. The formation energy is from the elements' crystals and O₂ and N₂ molecules, with no correction. The quench is many orders of magnitude faster than any real melt's, and the glass has no hydrogen or pores, so a deposited film may be denser or lighter. This composition may crystallise or unmix when it is really melted.", "check_against_measurements": "None of these values has been checked against measurements.", "atoms_in_the_cell": {"Mg": 5, "O": 49, "Si": 18, "Sr": 8}, "shows_crystalline_order": false, "formation_energy_ev_per_atom": -3.041, "r2scan_gap_ev": 4.284, "hse06_gap_ev": 5.358, "relaxation": {"converged": true, "steps": 7, "energy_change_ev": -0.097, "largest_force_left_ev_per_angstrom": 0.041}, "structure_from_the_learned_potential": {"cubic_cell_side_angstrom": 10.477, "positions_angstrom": {"Mg": [[0.46, 7.576, 0.344], [9.187, 1.616, 0.843], [5.397, 2.392, 6.869], [10.465, 8.818, 6.547], [6.625, 5.098, 4.413]], "O": [[5.012, 6.183, 4.707], [10.065, 1.052, 3.137], [2.2, 6.803, 10.271], [6.73, 3.222, 8.106], [7.836, 0.048, 0.916], [8.316, 1.641, 9.459], [1.831, 6.439, 5.021], [6.137, 7.542, 6.765], [5.31, 7.274, 10.266], [4.655, 9.732, 0.163], [1.19, 7.006, 2.099], [4.266, 8.718, 5.35], [9.168, 4.167, 8.958], [8.814, 0.479, 5.363], [8.385, 9.411, 3.235], [1.972, 2.326, 7.729], [0.122, 9.185, 4.577], [9.159, 3.508, 1.284], [7.562, 6.131, 8.302], [8.733, 8.143, 7.112], [9.49, 6.604, 10.125], [4.373, 1.852, 2.248], [0.092, 3.806, 3.812], [6.562, 0.815, 3.069], [5.321, 0.788, 5.797], [7.739, 5.183, 2.83], [2.317, 0.231, 9.383], [3.682, 6.737, 6.959], [7.345, 5.037, 0.151], [0.395, 9.474, 0.134], [1.682, 4.946, 7.176], [3.135, 4.118, 9.228], [1.317, 7.67, 7.354], [6.559, 3.056, 1.65], [0.592, 1.737, 5.43], [2.991, 10.42, 6.84], [10.343, 0.081, 7.454], [2.95, 5.046, 1.78], [3.745, 7.705, 1.82], [3.973, 3.758, 6.644], [9.085, 2.454, 7.048], [4.415, 1.484, 8.4], [2.327, 0.124, 1.67], [5.707, 3.29, 4.15], [7.964, 6.012, 5.599], [0.617, 1.653, 0.371], [2.002, 2.246, 3.238], [3.337, 0.197, 4.111], [6.14, 8.763, 2.083]], "Si": [[7.767, 4.23, 1.555], [3.033, 1.09, 2.772], [0.466, 2.287, 3.9], [7.195, 9.985, 2.288], [7.693, 6.962, 6.862], [2.747, 3.795, 7.711], [2.032, 6.448, 6.616], [2.911, 1.051, 8.091], [5.028, 8.369, 0.917], [9.488, 10.245, 4.065], [9.869, 1.202, 6.422], [4.086, 10.353, 5.577], [2.626, 6.549, 1.353], [8.476, 5.543, 9.526], [1.384, 0.263, 0.278], [4.829, 7.259, 5.862], [8.284, 2.86, 8.397], [5.847, 2.273, 2.93]], "Sr": [[5.287, 5.224, 9.102], [2.255, 8.467, 3.7], [3.33, 8.439, 8.86], [8.823, 9.639, 9.168], [9.87, 6.006, 3.882], [1.113, 4.022, 0.223], [3.227, 4.438, 4.165], [5.818, 1.325, 10.288]]}}, "structure_relaxed_by_dft": {"cubic_cell_side_angstrom": 10.477, "positions_angstrom": {"Mg": [[0.476, 7.58, 0.358], [9.147, 1.657, 0.782], [5.374, 2.416, 6.785], [10.457, 8.839, 6.569], [6.665, 5.125, 4.428]], "O": [[5.035, 6.181, 4.736], [10.088, 1.03, 3.151], [2.223, 6.822, 10.283], [6.687, 3.266, 8.036], [7.826, 0.079, 0.903], [8.224, 1.649, 9.415], [1.856, 6.365, 5.046], [6.134, 7.51, 6.835], [5.27, 7.312, 10.25], [4.665, 9.767, 0.2], [1.196, 7.002, 2.109], [4.269, 8.696, 5.395], [9.138, 4.125, 8.941], [8.802, 0.452, 5.356], [8.417, 9.403, 3.199], [1.956, 2.34, 7.751], [0.109, 9.151, 4.596], [9.172, 3.522, 1.265], [7.615, 6.156, 8.351], [8.723, 8.176, 7.144], [9.596, 6.452, 10.179], [4.372, 1.894, 2.343], [0.088, 3.783, 3.808], [6.558, 0.787, 3.07], [5.302, 0.788, 5.744], [7.753, 5.19, 2.837], [2.322, 0.233, 9.356], [3.696, 6.7, 6.996], [7.341, 5.026, 0.164], [0.405, 9.485, 0.133], [1.674, 4.971, 7.279], [3.206, 4.092, 9.217], [1.331, 7.692, 7.323], [6.598, 3.026, 1.69], [0.567, 1.724, 5.447], [2.95, 10.434, 6.789], [10.288, 0.104, 7.476], [2.971, 5.065, 1.765], [3.745, 7.731, 1.841], [3.921, 3.748, 6.588], [9.009, 2.457, 6.992], [4.413, 1.464, 8.317], [2.342, 0.193, 1.617], [5.789, 3.282, 4.207], [7.983, 6.019, 5.638], [0.577, 1.673, 0.295], [2.011, 2.224, 3.296], [3.319, 0.128, 4.081], [6.195, 8.73, 2.054]], "Si": [[7.778, 4.23, 1.566], [3.031, 1.083, 2.786], [0.466, 2.271, 3.914], [7.21, 9.978, 2.273], [7.71, 6.967, 6.905], [2.755, 3.795, 7.709], [2.041, 6.43, 6.647], [2.896, 1.053, 8.051], [5.027, 8.385, 0.935], [9.498, 10.227, 4.07], [9.829, 1.206, 6.411], [4.074, 10.335, 5.558], [2.638, 6.563, 1.358], [8.499, 5.501, 9.551], [1.374, 0.299, 0.237], [4.838, 7.234, 5.904], [8.226, 2.869, 8.348], [5.881, 2.261, 2.981]], "Sr": [[5.292, 5.275, 9.074], [2.241, 8.412, 3.743], [3.36, 8.45, 8.872], [8.78, 9.674, 9.172], [9.901, 5.985, 3.901], [1.086, 4.102, 0.104], [3.261, 4.421, 4.14], [5.736, 1.393, 10.268]]}}, "run_times": ["a learned potential's quench at 7 K/ps in LAMMPS, 4 melts to a run, 4 runs (401 atoms): 4,069 to 4,183 s each on 4 vCPUs (AMD EPYC).", "a learned potential's quench of 6 small cells in LAMMPS (80 atoms): 254 s on 4 vCPUs (AMD EPYC).", "r²SCAN relaxation, 6 runs (79 to 80 atoms): 44 to 67 s each on 16 vCPUs (Intel Xeon).", "r²SCAN single point, 6 runs (79 to 80 atoms): 5 to 21 s each on 16 vCPUs (AMD EPYC, Intel Xeon).", "HSE06 single point, 6 runs (79 to 80 atoms): 18 to 44 s each on 16 vCPUs (Intel Xeon)."]}